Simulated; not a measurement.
{"formula": "Y2SeF4", "space_group": "R-3m", "property": "infrared spectrum", "method": {"name": "r²SCAN, from the harmonic vibrations at Γ and the Born charges", "program": "dft", "known_error": "In our tests of r²SCAN on 200 measured infrared and Raman lines of 41 crystals, half of the frequencies were within 1.6% and nine in ten within 7%, soft ones worst, but no intensity was compared with a measurement."}, "notes": ["By symmetry, the optical modes are 3A1g + 3Eg, seen in Raman spectra alone; and 3A2u + 3Eu, seen in infrared spectra alone.", "Only a few kinds of bond are examined in naming a mode's motion, so it may also stretch others.", "The lines are at their harmonic, transverse frequencies. Stability away from Γ wasn't calculated. Intensities are areas, averaged over directions and for a mole of the formula as it's written. A relative one has the largest as 100, and is null where symmetry forbids the line. Brackets give the direction of the field that is absorbed. Only the main shares of the kinetic energy are given.", "The remaining notes are on the crystal's structure and ground state.", "The gap of a halide in r²SCAN is typically 25 to 35% too narrow, by our tests."], "structure": {"cell": {"a": 3.949, "c": 22.262}, "sites": [["Y", "6c", 0, 0, 0.2418], ["Se", "3a", 0, 0, 0], ["F", "6c", 0, 0, 0.1401], ["F", "6c", 0, 0, 0.4315]], "relaxed_in": "r²SCAN", "starting_structure": "a guess, made by putting other elements into another crystal's structure, and relaxing or resizing it with learned potentials"}, "values": {"infrared_active_lines": 6, "strongest_line_cm-1": 189, "its_intensity_km_per_mol": 1167, "total_intensity_km_per_mol": 2731, "highest_polar_longitudinal_frequency_cm-1": 469, "lines": [{"frequency_cm-1": 99, "symmetry": "Eg", "relative_intensity": null, "raman_active": true, "kinetic_energy": "Y 93%"}, {"frequency_cm-1": 113, "symmetry": "Eu (⊥ c)", "relative_intensity": 15, "raman_active": false, "kinetic_energy": "Se 76%, Y 17%"}, {"frequency_cm-1": 160, "symmetry": "A2u (∥ c)", "relative_intensity": 40, "raman_active": false, "kinetic_energy": "Se 45%, Y 42%"}, {"frequency_cm-1": 189, "symmetry": "Eu (⊥ c)", "relative_intensity": 100, "raman_active": false, "kinetic_energy": "F 73%, Y 27%", "motion": "stretches Y–F"}, {"frequency_cm-1": 192, "symmetry": "A1g", "relative_intensity": null, "raman_active": true, "kinetic_energy": "Y 52%, F 48%"}, {"frequency_cm-1": 234, "symmetry": "A2u (∥ c)", "relative_intensity": 3, "raman_active": false, "kinetic_energy": "F 74%, Se 25%"}, {"frequency_cm-1": 281, "symmetry": "Eg", "relative_intensity": null, "raman_active": true, "kinetic_energy": "F 95%", "motion": "stretches Y–F"}, {"frequency_cm-1": 306, "symmetry": "A1g", "relative_intensity": null, "raman_active": true, "kinetic_energy": "F 53%, Y 47%"}, {"frequency_cm-1": 345, "symmetry": "A2u (∥ c)", "relative_intensity": 43, "raman_active": false, "kinetic_energy": "F 90%", "motion": "stretches Y–F"}, {"frequency_cm-1": 352, "symmetry": "A1g", "relative_intensity": null, "raman_active": true, "kinetic_energy": "F 99%", "motion": "stretches Y–F"}, {"frequency_cm-1": 403, "symmetry": "Eu (⊥ c)", "relative_intensity": 33, "raman_active": false, "kinetic_energy": "F 97%", "motion": "stretches Y–F"}, {"frequency_cm-1": 417, "symmetry": "Eg", "relative_intensity": null, "raman_active": true, "kinetic_energy": "F 98%", "motion": "stretches Y–F"}]}, "ground_state": {"method": "r²SCAN", "program": "dft", "energy_above_hull_meV_per_atom": 22, "magnetic_order": "none"}, "notes_on_the_results": {"notes": ["The Born charges, as means over directions and each element's atoms, are 4.01 for Y, −2.03 for Se and −1.50 for F. A line's dipole needn't follow from the mean Born charges, since their principal values run from −2.23 to −0.98 for F."]}, "run_times": {"this_property": ["r²SCAN DFPT Γ-point phonons, permittivity and Born charges with their ground state (7 atoms, 100 k-points, further k-points of its own for the field's response): 57 s on 4 vCPUs (Intel Xeon)."]}}